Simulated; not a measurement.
{"series": "Thermal ALD on Ru(0001) from Ru(cymene)(chd)", "what_changes": "the co-reactant", "about": "These values are gathered from the members' own records, and the series may have further members that aren't given here. A pair of members is compared in the methods that have both. The methods disagree on it if two put it in opposite orders, each by more than any stated margin, and it's otherwise too close to tell if one is within that margin. Signs are counted likewise. A percentage is null where the mean size is within the margin. Agreement between methods doesn't show that they're right.", "quantities": [{"quantity": "the lowest temperature at which the film grows, limited or not, in K", "methods_and_checks": ["Our own mean-field simulations of thermal ALD on one face of the film, every 25 °C from 50 to 650 °C, with rate constants from plane-wave DFT: rev-vdW-DF2's structures and vibrations, and each functional's single points. Doses are 10 Pa of the precursor for 2 s and 100 Pa of each co-reactant for 10 s. optB88-vdW is close kin to rev-vdW-DF2, and RPBE has no dispersion, which can give a molecule a false barrier to landing. The model has only the film's own surface and buries free carbon only where a quantity says so, so it can miss the decomposition that ends a real window. It assumes that by-products never return, so that an uphill cycle can run, that a dose of Si or B limits itself, and that just one layer of a compound film can react in a cycle, and mixes freely. It also assumes that H and a co-reactant's own species don't crowd the precursor's, though in DFT's layers they do. Many windows rest on that, so a note gives rev-vdW-DF2's value with shared crowding where it differs. Each cycle has its own list of steps, whose choice can change a carbon-bearing precursor's growth hundreds of times, and decide whether there is any. A full layer can jam, since a step's products need their whole size in it, which can give a false lack of growth. Growth can be very sensitive to those sizes: making one residue 7% smaller cut one cycle's a hundredfold, and giving fragments that differ only in H their own sizes, in place of one, moved some onsets by over 200 K, in several functionals alike. Growth counts as the film's where it's near its composition, the precursor doesn't go on depositing with its residues, and no one foreign solid stays favoured, with over one atom a nm² of its foreign elements on the face, through all the doses (in unlimited growth, the precursor's) of the last cycle, or of most of the last ones where they swing. One usually is after some dose, so a real film may be impure. Growth doesn't count as self-limited where a longer dose of the precursor, or of a co-reactant with Al or Zn, was found to raise the deposit steeply, to several layers. All four functionals put every checked deposition from a halide, a carbonyl or RuO4 too far uphill, by about half of its enthalpy's mean size, so a lack of growth, or etching, may be false even where they agree. This model missed our pass mark against published processes (70% of each outcome right, and temperatures within 50 K, better than guessing their median and 75% in order). So did an earlier version, whose cases guided its changes. It ran at its own doses, on flat faces, and is fitted to no case, but wasn't built blind to any. Growth counted, self-limited or not, at any temperature that the paper tried, unless one foreign solid stayed favoured. The figures are rev-vdW-DF2's. Its new cases are too few for a pass. Of 6 processes that grew the metal, it grew it in 3, but all of those are just old cases with one more dose. In 6 that grew an oxide or a nitride, it grew no metal, but nothing else either. For 7 precursors, its temperatures of decomposition were a mean 219 K from the published ones (42% of the absolute temperature; +162 K with its sign), or 120 K (23%; +40 K) if their carbon can become graphite, against 85 K for guessing their median. Many of the published ones are only upper bounds, and one is disputed. On the old cases, which are no test of the changes, it grew the metal in 19 of the 24 that did (RPBE in 4, and rev-vdW-DF2 in 2 if every adsorbate crowds every other), and wrongly in 3 of the 11 that didn't. It was off by 78 K (16%; +58 K) in 18 lowest reported temperatures of growth, against 47 K for guessing, and by 267 K (50%; +255 K) in 8 of decomposition, or 126 K (24%; +37 K) with graphite, against 86 K. Temperatures outside 50 to 650 °C count as those ends, and without graphite 9 of the 15 precursors didn't decompose below 650 °C. Most of the processes that grew the metal burn the ligands of Ru, Rh or Ir, and none confirms the model's growth from a chloride, or of a silicide or an aluminide. The model also missed our pass mark on published processes for Co, Cu, Ni, Pt, W and four nitrides, with no silicide or aluminide among them. They were listed beforehand, but the model was then changed after runs on closely related cycles, and a few weren't calculated. In rev-vdW-DF2 it grew the metal in 13 of 15 that did (7 if every adsorbate crowds every other, and 4 in RPBE), though two of those were only a Cu precursor's own decomposition. The count stayed at 13 until more of nitrogen's steps were added, which made it 14, but that came after these results had been seen, so the gain is no test. It grew the metal in just 2 of 12 more that had been set aside as poorer tests. It grew a conducting nitride in 2 of 10 that did, and only from 450 °C. Of 28 that gave an oxide, another nitride or nothing, it wrongly grew the conductor in 11 (4 with that crowding), and nothing in 14. With O₂ or O₃ as the only co-reactant, all 12 processes of Co, Cu, Ni and W really gave oxides, but it gave the metal in 7. It was off by a mean 122 K (23% of the absolute temperature; +89 K with its sign) in 11 lowest reported temperatures of growth, most of all on the nitrides, against 79 K for guessing their median. In 11 temperatures of decomposition, many only bounds and none on Cu or Ni, it was off by 264 K (51%; +264 K), or 135 K (26%; +84 K) with graphite, against 66 K. Those figures count as 650 °C the 2 that didn't grow below that, and the 7 that didn't decompose (1 with graphite)."], "members": [{"member": "(CH3)2NNH2", "note": "None up to 923 K in rev-vdW-DF2, r²SCAN+rVV10, optB88-vdW and RPBE. With shared crowding, 723 K. The cycles already deposit from 723 K in rev-vdW-DF2 (solid C), 798 K in r²SCAN+rVV10 (solid C) and 648 K in optB88-vdW (solid C), and only the favouring of that solid keeps this from counting. How much of it would form wasn't calculated. The precursor's carbon has no sink in the model's main runs, so any that stays shuts the face, and limits the growth by assumption. A lack of deposition by the precursor alone, or a window's upper end, is therefore no sign that it's stable. In the other limit, if its carbon can also become graphite with no barrier, which may be too easy, the precursor alone first goes on depositing at 250 °C in rev-vdW-DF2. Only bare C atoms and chains become graphite, so any other fragments can jam the face, and delay that by over 100 K."}, {"member": "(CH3)3CNH2", "note": "None up to 923 K in rev-vdW-DF2, r²SCAN+rVV10, optB88-vdW and RPBE. The precursor's carbon has no sink in the model's main runs, so any that stays shuts the face, and limits the growth by assumption. A lack of deposition by the precursor alone, or a window's upper end, is therefore no sign that it's stable. In the other limit, if its carbon can also become graphite with no barrier, which may be too easy, the precursor alone first goes on depositing at 250 °C in rev-vdW-DF2. Only bare C atoms and chains become graphite, so any other fragments can jam the face, and delay that by over 100 K."}, {"member": "CH3CH(CH3)OH", "note": "None up to 923 K in rev-vdW-DF2, r²SCAN+rVV10, optB88-vdW and RPBE. The precursor's carbon has no sink in the model's main runs, so any that stays shuts the face, and limits the growth by assumption. A lack of deposition by the precursor alone, or a window's upper end, is therefore no sign that it's stable. In the other limit, if its carbon can also become graphite with no barrier, which may be too easy, the precursor alone first goes on depositing at 250 °C in rev-vdW-DF2. Only bare C atoms and chains become graphite, so any other fragments can jam the face, and delay that by over 100 K."}, {"member": "CH3CH2I and then H2", "note": "None up to 923 K in rev-vdW-DF2, r²SCAN+rVV10, optB88-vdW and RPBE. The cycles already deposit from 723 K in rev-vdW-DF2 (solid C), 598 K in r²SCAN+rVV10 (solid C) and 648 K in optB88-vdW (solid C), and only the favouring of that solid keeps this from counting. How much of it would form wasn't calculated. The precursor's carbon has no sink in the model's main runs, so any that stays shuts the face, and limits the growth by assumption. A lack of deposition by the precursor alone, or a window's upper end, is therefore no sign that it's stable. In the other limit, if its carbon can also become graphite with no barrier, which may be too easy, the precursor alone first goes on depositing at 250 °C in rev-vdW-DF2. Only bare C atoms and chains become graphite, so any other fragments can jam the face, and delay that by over 100 K."}, {"member": "CH3CH2OH", "note": "None up to 923 K in rev-vdW-DF2, r²SCAN+rVV10, optB88-vdW and RPBE. The precursor's carbon has no sink in the model's main runs, so any that stays shuts the face, and limits the growth by assumption. A lack of deposition by the precursor alone, or a window's upper end, is therefore no sign that it's stable. In the other limit, if its carbon can also become graphite with no barrier, which may be too easy, the precursor alone first goes on depositing at 250 °C in rev-vdW-DF2. Only bare C atoms and chains become graphite, so any other fragments can jam the face, and delay that by over 100 K."}, {"member": "CH3OH", "note": "None up to 923 K in rev-vdW-DF2, r²SCAN+rVV10, optB88-vdW and RPBE. The precursor's carbon has no sink in the model's main runs, so any that stays shuts the face, and limits the growth by assumption. A lack of deposition by the precursor alone, or a window's upper end, is therefore no sign that it's stable. In the other limit, if its carbon can also become graphite with no barrier, which may be too easy, the precursor alone first goes on depositing at 250 °C in rev-vdW-DF2. Only bare C atoms and chains become graphite, so any other fragments can jam the face, and delay that by over 100 K."}, {"member": "H2", "note": "None up to 923 K in rev-vdW-DF2, r²SCAN+rVV10, optB88-vdW and RPBE. The cycles already deposit from 723 K in rev-vdW-DF2 (solid C), 598 K in r²SCAN+rVV10 (solid C) and 648 K in optB88-vdW (solid C), and only the favouring of that solid keeps this from counting. How much of it would form wasn't calculated. The precursor's carbon has no sink in the model's main runs, so any that stays shuts the face, and limits the growth by assumption. A lack of deposition by the precursor alone, or a window's upper end, is therefore no sign that it's stable. In the other limit, if its carbon can also become graphite with no barrier, which may be too easy, the precursor alone first goes on depositing at 250 °C in rev-vdW-DF2. Only bare C atoms and chains become graphite, so any other fragments can jam the face, and delay that by over 100 K."}, {"member": "H2O", "note": "None up to 923 K in RPBE. With shared crowding, none. The cycles already deposit from 548 K in rev-vdW-DF2 (solid C), 598 K in r²SCAN+rVV10 (solid C) and 573 K in optB88-vdW (solid C), and only the favouring of that solid keeps this from counting. How much of it would form wasn't calculated. At 375 °C rev-vdW-DF2 favours solid C after Ru(cymene)(chd), by 0.66 eV an atom; and RuO2 after H2O, by 0.20 eV an atom. The model keeps such atoms on top, for another dose to remove, so a real film may be less pure, or that solid. The precursor's carbon has no sink in the model's main runs, so any that stays shuts the face, and limits the growth by assumption. A lack of deposition by the precursor alone, or a window's upper end, is therefore no sign that it's stable. In the other limit, if its carbon can also become graphite with no barrier, which may be too easy, the precursor alone first goes on depositing at 250 °C in rev-vdW-DF2. Only bare C atoms and chains become graphite, so any other fragments can jam the face, and delay that by over 100 K.", "rev-vdW-DF2": 598.0, "r²SCAN+rVV10": 623.0, "optB88-vdW": 623.0}, {"member": "HCHO", "note": "None up to 923 K in rev-vdW-DF2, r²SCAN+rVV10, optB88-vdW and RPBE. The cycles already deposit from 773 K in rev-vdW-DF2 (solid C), 823 K in r²SCAN+rVV10 (solid C) and 748 K in optB88-vdW (solid C), and only the favouring of that solid keeps this from counting. How much of it would form wasn't calculated. The precursor's carbon has no sink in the model's main runs, so any that stays shuts the face, and limits the growth by assumption. A lack of deposition by the precursor alone, or a window's upper end, is therefore no sign that it's stable. In the other limit, if its carbon can also become graphite with no barrier, which may be too easy, the precursor alone first goes on depositing at 250 °C in rev-vdW-DF2. Only bare C atoms and chains become graphite, so any other fragments can jam the face, and delay that by over 100 K."}, {"member": "HCOOH", "note": "None up to 923 K in RPBE. With shared crowding, none. The cycles already deposit from 623 K in rev-vdW-DF2 (solid C), 648 K in r²SCAN+rVV10 (solid C) and 623 K in optB88-vdW (solid C), and only the favouring of that solid keeps this from counting. How much of it would form wasn't calculated. At 400 °C rev-vdW-DF2 favours solid C after Ru(cymene)(chd), by 0.85 eV an atom. The model keeps such atoms on top, for another dose to remove, so a real film may be less pure, or that solid. The precursor's carbon has no sink in the model's main runs, so any that stays shuts the face, and limits the growth by assumption. A lack of deposition by the precursor alone, or a window's upper end, is therefore no sign that it's stable. In the other limit, if its carbon can also become graphite with no barrier, which may be too easy, the precursor alone first goes on depositing at 250 °C in rev-vdW-DF2. Only bare C atoms and chains become graphite, so any other fragments can jam the face, and delay that by over 100 K.", "rev-vdW-DF2": 673.0, "r²SCAN+rVV10": 698.0, "optB88-vdW": 673.0}, {"member": "HI and then H2", "note": "None up to 923 K in rev-vdW-DF2, r²SCAN+rVV10, optB88-vdW and RPBE. The cycles already deposit from 723 K in rev-vdW-DF2 (solid C), 598 K in r²SCAN+rVV10 (solid C) and 648 K in optB88-vdW (solid C), and only the favouring of that solid keeps this from counting. How much of it would form wasn't calculated. The precursor's carbon has no sink in the model's main runs, so any that stays shuts the face, and limits the growth by assumption. A lack of deposition by the precursor alone, or a window's upper end, is therefore no sign that it's stable. In the other limit, if its carbon can also become graphite with no barrier, which may be too easy, the precursor alone first goes on depositing at 250 °C in rev-vdW-DF2. Only bare C atoms and chains become graphite, so any other fragments can jam the face, and delay that by over 100 K."}, {"member": "N2H4", "note": "None up to 923 K in RPBE. With shared crowding, 823 K. The cycles already deposit from 723 K in r²SCAN+rVV10 (solid C) and 598 K in optB88-vdW (solid C), and only the favouring of that solid keeps this from counting. How much of it would form wasn't calculated. At 400 °C rev-vdW-DF2 favours solid C after Ru(cymene)(chd), by 0.81 eV an atom. The model keeps such atoms on top, for another dose to remove, so a real film may be less pure, or that solid. The precursor's carbon has no sink in the model's main runs, so any that stays shuts the face, and limits the growth by assumption. A lack of deposition by the precursor alone, or a window's upper end, is therefore no sign that it's stable. In the other limit, if its carbon can also become graphite with no barrier, which may be too easy, the precursor alone first goes on depositing at 250 °C in rev-vdW-DF2. Only bare C atoms and chains become graphite, so any other fragments can jam the face, and delay that by over 100 K. At 400 °C in r²SCAN+rVV10; 325 °C in optB88-vdW the cycles don't settle, but swing, and their mean is given. Such swings need the model's uniform layer, and may not be real.", "rev-vdW-DF2": 648.0, "r²SCAN+rVV10": 748.0, "optB88-vdW": 623.0}, {"member": "N2O", "note": "None up to 923 K in RPBE. With shared crowding, none. The cycles already deposit from 548 K in rev-vdW-DF2 (solid C), 598 K in r²SCAN+rVV10 (solid C) and 573 K in optB88-vdW (solid C), and only the favouring of that solid keeps this from counting. How much of it would form wasn't calculated. At 375 °C rev-vdW-DF2 favours solid C after Ru(cymene)(chd), by 0.66 eV an atom; and RuO2 after N2O, by 0.05 eV an atom. The model keeps such atoms on top, for another dose to remove, so a real film may be less pure, or that solid. The precursor's carbon has no sink in the model's main runs, so any that stays shuts the face, and limits the growth by assumption. A lack of deposition by the precursor alone, or a window's upper end, is therefore no sign that it's stable. In the other limit, if its carbon can also become graphite with no barrier, which may be too easy, the precursor alone first goes on depositing at 250 °C in rev-vdW-DF2. Only bare C atoms and chains become graphite, so any other fragments can jam the face, and delay that by over 100 K.", "rev-vdW-DF2": 598.0, "r²SCAN+rVV10": 623.0, "optB88-vdW": 598.0}, {"member": "NH3", "note": "None up to 923 K in RPBE. With shared crowding, 823 K. The cycles already deposit from 648 K in rev-vdW-DF2 (solid C), 698 K in r²SCAN+rVV10 (solid C) and 648 K in optB88-vdW (solid C), and only the favouring of that solid keeps this from counting. How much of it would form wasn't calculated. The precursor's carbon has no sink in the model's main runs, so any that stays shuts the face, and limits the growth by assumption. A lack of deposition by the precursor alone, or a window's upper end, is therefore no sign that it's stable. In the other limit, if its carbon can also become graphite with no barrier, which may be too easy, the precursor alone first goes on depositing at 250 °C in rev-vdW-DF2. Only bare C atoms and chains become graphite, so any other fragments can jam the face, and delay that by over 100 K. At 350 to 400 °C in rev-vdW-DF2; 400 °C in r²SCAN+rVV10; 350 °C in optB88-vdW the cycles don't settle, but swing, and their mean is given. Such swings need the model's uniform layer, and may not be real.", "rev-vdW-DF2": 698.0, "r²SCAN+rVV10": 748.0, "optB88-vdW": 698.0}, {"member": "NH3 and then H2", "note": "None up to 923 K in RPBE. With shared crowding, 823 K. The cycles already deposit from 648 K in rev-vdW-DF2 (solid C), 598 K in r²SCAN+rVV10 (solid C) and 623 K in optB88-vdW (solid C), and only the favouring of that solid keeps this from counting. How much of it would form wasn't calculated. The precursor's carbon has no sink in the model's main runs, so any that stays shuts the face, and limits the growth by assumption. A lack of deposition by the precursor alone, or a window's upper end, is therefore no sign that it's stable. In the other limit, if its carbon can also become graphite with no barrier, which may be too easy, the precursor alone first goes on depositing at 250 °C in rev-vdW-DF2. Only bare C atoms and chains become graphite, so any other fragments can jam the face, and delay that by over 100 K. At 375 to 400 °C in rev-vdW-DF2; 475 °C in r²SCAN+rVV10 the cycles don't settle, but swing, and their mean is given. Such swings need the model's uniform layer, and may not be real.", "rev-vdW-DF2": 698.0, "r²SCAN+rVV10": 748.0, "optB88-vdW": 698.0}, {"member": "O2", "note": "None up to 923 K in RPBE. With shared crowding, none. The cycles already deposit from 523 K in rev-vdW-DF2 (solid RuO2), 523 K in r²SCAN+rVV10 (solid RuO2) and 523 K in optB88-vdW (solid RuO2), and only the favouring of that solid keeps this from counting. How much of it would form wasn't calculated. At 350 °C rev-vdW-DF2 favours solid C after Ru(cymene)(chd), by 0.65 eV an atom; and RuO2 after O2, by 0.64 eV an atom. The model keeps such atoms on top, for another dose to remove, so a real film may be less pure, or that solid. The precursor's carbon has no sink in the model's main runs, so any that stays shuts the face, and limits the growth by assumption. A lack of deposition by the precursor alone, or a window's upper end, is therefore no sign that it's stable. In the other limit, if its carbon can also become graphite with no barrier, which may be too easy, the precursor alone first goes on depositing at 250 °C in rev-vdW-DF2. Only bare C atoms and chains become graphite, so any other fragments can jam the face, and delay that by over 100 K. RuO2 leaves as fast as its vapour pressure in the model allows at 500 °C in RPBE. That rate is an upper bound, and the pressure can be several powers of ten off, so any etching, onset or end of growth there is unsure. Up to 400 °C the film is etched as RuO4 in only some functionals (350 to 400 °C in RPBE), so that may be their error.", "rev-vdW-DF2": 573.0, "r²SCAN+rVV10": 623.0, "optB88-vdW": 623.0}, {"member": "O2 and then CH3OH", "note": "None up to 923 K in RPBE. With shared crowding, none. At 300 °C rev-vdW-DF2 favours solid C after Ru(cymene)(chd), by 0.77 eV an atom; and RuO2 after O2, by 0.68 eV an atom; and C after CH3OH, by 0.31 eV an atom. The model keeps such atoms on top, for another dose to remove, so a real film may be less pure, or that solid. The precursor's carbon has no sink in the model's main runs, so any that stays shuts the face, and limits the growth by assumption. A lack of deposition by the precursor alone, or a window's upper end, is therefore no sign that it's stable. In the other limit, if its carbon can also become graphite with no barrier, which may be too easy, the precursor alone first goes on depositing at 250 °C in rev-vdW-DF2. Only bare C atoms and chains become graphite, so any other fragments can jam the face, and delay that by over 100 K. RuO2 leaves as fast as its vapour pressure in the model allows at 500 °C in RPBE. That rate is an upper bound, and the pressure can be several powers of ten off, so any etching, onset or end of growth there is unsure. Up to 400 °C the film is etched as RuO4 in only some functionals (325 to 400 °C in RPBE), so that may be their error.", "rev-vdW-DF2": 448.0, "r²SCAN+rVV10": 473.0, "optB88-vdW": 448.0}, {"member": "O2 and then H2", "note": "None up to 923 K in RPBE. With shared crowding, 748 K. At 300 °C rev-vdW-DF2 favours solid C after Ru(cymene)(chd), by 0.74 eV an atom; and RuO2 after O2, by 0.68 eV an atom. The model keeps such atoms on top, for another dose to remove, so a real film may be less pure, or that solid. The precursor's carbon has no sink in the model's main runs, so any that stays shuts the face, and limits the growth by assumption. A lack of deposition by the precursor alone, or a window's upper end, is therefore no sign that it's stable. In the other limit, if its carbon can also become graphite with no barrier, which may be too easy, the precursor alone first goes on depositing at 250 °C in rev-vdW-DF2. Only bare C atoms and chains become graphite, so any other fragments can jam the face, and delay that by over 100 K. RuO2 leaves as fast as its vapour pressure in the model allows at 500 °C in RPBE. That rate is an upper bound, and the pressure can be several powers of ten off, so any etching, onset or end of growth there is unsure. Up to 400 °C the film is etched as RuO4 in only some functionals (350 to 400 °C in RPBE), so that may be their error.", "rev-vdW-DF2": 448.0, "r²SCAN+rVV10": 473.0, "optB88-vdW": 448.0}, {"member": "O2 and then NH3", "note": "None up to 923 K in RPBE. With shared crowding, 873 K. The cycles already deposit from 473 K in rev-vdW-DF2 (solid RuO2), 523 K in r²SCAN+rVV10 (solid RuO2) and 473 K in optB88-vdW (solid RuO2), and only the favouring of that solid keeps this from counting. How much of it would form wasn't calculated. At 350 °C rev-vdW-DF2 favours solid C after Ru(cymene)(chd), by 0.65 eV an atom; and RuO2 after O2, by 0.64 eV an atom; and RuO2 after NH3, by 0.34 eV an atom. The model keeps such atoms on top, for another dose to remove, so a real film may be less pure, or that solid. The precursor's carbon has no sink in the model's main runs, so any that stays shuts the face, and limits the growth by assumption. A lack of deposition by the precursor alone, or a window's upper end, is therefore no sign that it's stable. In the other limit, if its carbon can also become graphite with no barrier, which may be too easy, the precursor alone first goes on depositing at 250 °C in rev-vdW-DF2. Only bare C atoms and chains become graphite, so any other fragments can jam the face, and delay that by over 100 K. RuO2 leaves as fast as its vapour pressure in the model allows at 500 °C in RPBE. That rate is an upper bound, and the pressure can be several powers of ten off, so any etching, onset or end of growth there is unsure. At 225 °C in rev-vdW-DF2 the cycles don't settle, but swing, and their mean is given. Such swings need the model's uniform layer, and may not be real. Up to 400 °C the film is etched as RuO4 in only some functionals (350 to 400 °C in RPBE), so that may be their error.", "rev-vdW-DF2": 573.0, "r²SCAN+rVV10": 623.0, "optB88-vdW": 623.0}, {"member": "O3", "note": "None up to 923 K in RPBE. With shared crowding, none. The cycles already deposit from 523 K in rev-vdW-DF2 (solid RuO2), 523 K in r²SCAN+rVV10 (solid RuO2) and 523 K in optB88-vdW (solid RuO2), and only the favouring of that solid keeps this from counting. How much of it would form wasn't calculated. At 350 °C rev-vdW-DF2 favours solid C after Ru(cymene)(chd), by 0.65 eV an atom; and RuO2 after O3, by 0.77 eV an atom. The model keeps such atoms on top, for another dose to remove, so a real film may be less pure, or that solid. The precursor's carbon has no sink in the model's main runs, so any that stays shuts the face, and limits the growth by assumption. A lack of deposition by the precursor alone, or a window's upper end, is therefore no sign that it's stable. In the other limit, if its carbon can also become graphite with no barrier, which may be too easy, the precursor alone first goes on depositing at 250 °C in rev-vdW-DF2. Only bare C atoms and chains become graphite, so any other fragments can jam the face, and delay that by over 100 K. Up to 400 °C the film is etched as RuO4 in only some functionals (350 to 400 °C in RPBE), so that may be their error.", "rev-vdW-DF2": 573.0, "r²SCAN+rVV10": 623.0, "optB88-vdW": 623.0}, {"member": "O3 and then H2", "note": "None up to 923 K in RPBE. With shared crowding, 773 K. At 300 °C rev-vdW-DF2 favours solid C after Ru(cymene)(chd), by 0.74 eV an atom; and RuO2 after O3, by 0.80 eV an atom. The model keeps such atoms on top, for another dose to remove, so a real film may be less pure, or that solid. The precursor's carbon has no sink in the model's main runs, so any that stays shuts the face, and limits the growth by assumption. A lack of deposition by the precursor alone, or a window's upper end, is therefore no sign that it's stable. In the other limit, if its carbon can also become graphite with no barrier, which may be too easy, the precursor alone first goes on depositing at 250 °C in rev-vdW-DF2. Only bare C atoms and chains become graphite, so any other fragments can jam the face, and delay that by over 100 K. Up to 400 °C the film is etched as RuO4 in only some functionals (350 to 400 °C in RPBE), so that may be their error.", "rev-vdW-DF2": 448.0, "r²SCAN+rVV10": 473.0, "optB88-vdW": 448.0}, {"member": "chd", "note": "None up to 923 K in rev-vdW-DF2, r²SCAN+rVV10, optB88-vdW and RPBE. In optB88-vdW it may lie at a temperature above 673 K whose equations couldn't be integrated. The cycles already deposit from 323 K in rev-vdW-DF2 (solid C), 323 K in r²SCAN+rVV10 (solid C) and 323 K in optB88-vdW (solid C), and only the favouring of that solid keeps this from counting. How much of it would form wasn't calculated. The precursor's carbon has no sink in the model's main runs, so any that stays shuts the face, and limits the growth by assumption. A lack of deposition by the precursor alone, or a window's upper end, is therefore no sign that it's stable. In the other limit, if its carbon can also become graphite with no barrier, which may be too easy, the precursor alone first goes on depositing at 250 °C in rev-vdW-DF2. Only bare C atoms and chains become graphite, so any other fragments can jam the face, and delay that by over 100 K."}], "agreement": {"margin": 25.0, "all methods": {"on_each_member's_sign": {"agree": 12, "disagree": 0}, "on_each_pair's_order": {"agree": 42, "disagree": 1, "too_close_to_tell": 23}}, "r²SCAN+rVV10 against rev-vdW-DF2": {"on_each_member's_sign": {"agree": 12, "disagree": 0}, "on_each_pair's_order": {"agree": 47, "disagree": 0, "too_close_to_tell": 19}, "mean_difference": 41.7, "mean_absolute_difference_as_percent_of_the_mean_size": 7.2, "mean_absolute_difference_in_changes_between_members_as_percent_of_their_mean_size": 20.6}, "optB88-vdW against rev-vdW-DF2": {"on_each_member's_sign": {"agree": 12, "disagree": 0}, "on_each_pair's_order": {"agree": 44, "disagree": 0, "too_close_to_tell": 22}, "mean_difference": 12.5, "mean_absolute_difference_as_percent_of_the_mean_size": 2.9, "mean_absolute_difference_in_changes_between_members_as_percent_of_their_mean_size": 24.8}}}, {"quantity": "the width of the film's window of self-limited growth up to 400 °C, in K (25 for each temperature in it)", "methods_and_checks": ["Our own mean-field simulations of thermal ALD on one face of the film, every 25 °C from 50 to 650 °C, with rate constants from plane-wave DFT: rev-vdW-DF2's structures and vibrations, and each functional's single points. Doses are 10 Pa of the precursor for 2 s and 100 Pa of each co-reactant for 10 s. optB88-vdW is close kin to rev-vdW-DF2, and RPBE has no dispersion, which can give a molecule a false barrier to landing. The model has only the film's own surface and buries free carbon only where a quantity says so, so it can miss the decomposition that ends a real window. It assumes that by-products never return, so that an uphill cycle can run, that a dose of Si or B limits itself, and that just one layer of a compound film can react in a cycle, and mixes freely. It also assumes that H and a co-reactant's own species don't crowd the precursor's, though in DFT's layers they do. Many windows rest on that, so a note gives rev-vdW-DF2's value with shared crowding where it differs. Each cycle has its own list of steps, whose choice can change a carbon-bearing precursor's growth hundreds of times, and decide whether there is any. A full layer can jam, since a step's products need their whole size in it, which can give a false lack of growth. Growth can be very sensitive to those sizes: making one residue 7% smaller cut one cycle's a hundredfold, and giving fragments that differ only in H their own sizes, in place of one, moved some onsets by over 200 K, in several functionals alike. Growth counts as the film's where it's near its composition, the precursor doesn't go on depositing with its residues, and no one foreign solid stays favoured, with over one atom a nm² of its foreign elements on the face, through all the doses (in unlimited growth, the precursor's) of the last cycle, or of most of the last ones where they swing. One usually is after some dose, so a real film may be impure. Growth doesn't count as self-limited where a longer dose of the precursor, or of a co-reactant with Al or Zn, was found to raise the deposit steeply, to several layers. All four functionals put every checked deposition from a halide, a carbonyl or RuO4 too far uphill, by about half of its enthalpy's mean size, so a lack of growth, or etching, may be false even where they agree. This model missed our pass mark against published processes (70% of each outcome right, and temperatures within 50 K, better than guessing their median and 75% in order). So did an earlier version, whose cases guided its changes. It ran at its own doses, on flat faces, and is fitted to no case, but wasn't built blind to any. Growth counted, self-limited or not, at any temperature that the paper tried, unless one foreign solid stayed favoured. The figures are rev-vdW-DF2's. Its new cases are too few for a pass. Of 6 processes that grew the metal, it grew it in 3, but all of those are just old cases with one more dose. In 6 that grew an oxide or a nitride, it grew no metal, but nothing else either. For 7 precursors, its temperatures of decomposition were a mean 219 K from the published ones (42% of the absolute temperature; +162 K with its sign), or 120 K (23%; +40 K) if their carbon can become graphite, against 85 K for guessing their median. Many of the published ones are only upper bounds, and one is disputed. On the old cases, which are no test of the changes, it grew the metal in 19 of the 24 that did (RPBE in 4, and rev-vdW-DF2 in 2 if every adsorbate crowds every other), and wrongly in 3 of the 11 that didn't. It was off by 78 K (16%; +58 K) in 18 lowest reported temperatures of growth, against 47 K for guessing, and by 267 K (50%; +255 K) in 8 of decomposition, or 126 K (24%; +37 K) with graphite, against 86 K. Temperatures outside 50 to 650 °C count as those ends, and without graphite 9 of the 15 precursors didn't decompose below 650 °C. Most of the processes that grew the metal burn the ligands of Ru, Rh or Ir, and none confirms the model's growth from a chloride, or of a silicide or an aluminide. The model also missed our pass mark on published processes for Co, Cu, Ni, Pt, W and four nitrides, with no silicide or aluminide among them. They were listed beforehand, but the model was then changed after runs on closely related cycles, and a few weren't calculated. In rev-vdW-DF2 it grew the metal in 13 of 15 that did (7 if every adsorbate crowds every other, and 4 in RPBE), though two of those were only a Cu precursor's own decomposition. The count stayed at 13 until more of nitrogen's steps were added, which made it 14, but that came after these results had been seen, so the gain is no test. It grew the metal in just 2 of 12 more that had been set aside as poorer tests. It grew a conducting nitride in 2 of 10 that did, and only from 450 °C. Of 28 that gave an oxide, another nitride or nothing, it wrongly grew the conductor in 11 (4 with that crowding), and nothing in 14. With O₂ or O₃ as the only co-reactant, all 12 processes of Co, Cu, Ni and W really gave oxides, but it gave the metal in 7. It was off by a mean 122 K (23% of the absolute temperature; +89 K with its sign) in 11 lowest reported temperatures of growth, most of all on the nitrides, against 79 K for guessing their median. In 11 temperatures of decomposition, many only bounds and none on Cu or Ni, it was off by 264 K (51%; +264 K), or 135 K (26%; +84 K) with graphite, against 66 K. Those figures count as 650 °C the 2 that didn't grow below that, and the 7 that didn't decompose (1 with graphite)."], "members": [{"member": "(CH3)2NNH2", "note": "The precursor's carbon has no sink in the model's main runs, so any that stays shuts the face, and limits the growth by assumption. A lack of deposition by the precursor alone, or a window's upper end, is therefore no sign that it's stable. In the other limit, if its carbon can also become graphite with no barrier, which may be too easy, the precursor alone first goes on depositing at 250 °C in rev-vdW-DF2. Only bare C atoms and chains become graphite, so any other fragments can jam the face, and delay that by over 100 K.", "rev-vdW-DF2": 0.0, "r²SCAN+rVV10": 0.0, "optB88-vdW": 0.0, "RPBE": 0.0}, {"member": "(CH3)3CNH2", "note": "The precursor's carbon has no sink in the model's main runs, so any that stays shuts the face, and limits the growth by assumption. A lack of deposition by the precursor alone, or a window's upper end, is therefore no sign that it's stable. In the other limit, if its carbon can also become graphite with no barrier, which may be too easy, the precursor alone first goes on depositing at 250 °C in rev-vdW-DF2. Only bare C atoms and chains become graphite, so any other fragments can jam the face, and delay that by over 100 K.", "rev-vdW-DF2": 0.0, "r²SCAN+rVV10": 0.0, "optB88-vdW": 0.0, "RPBE": 0.0}, {"member": "CH3CH(CH3)OH", "note": "The precursor's carbon has no sink in the model's main runs, so any that stays shuts the face, and limits the growth by assumption. A lack of deposition by the precursor alone, or a window's upper end, is therefore no sign that it's stable. In the other limit, if its carbon can also become graphite with no barrier, which may be too easy, the precursor alone first goes on depositing at 250 °C in rev-vdW-DF2. Only bare C atoms and chains become graphite, so any other fragments can jam the face, and delay that by over 100 K.", "rev-vdW-DF2": 0.0, "r²SCAN+rVV10": 0.0, "optB88-vdW": 0.0, "RPBE": 0.0}, {"member": "CH3CH2I and then H2", "note": "The precursor's carbon has no sink in the model's main runs, so any that stays shuts the face, and limits the growth by assumption. A lack of deposition by the precursor alone, or a window's upper end, is therefore no sign that it's stable. In the other limit, if its carbon can also become graphite with no barrier, which may be too easy, the precursor alone first goes on depositing at 250 °C in rev-vdW-DF2. Only bare C atoms and chains become graphite, so any other fragments can jam the face, and delay that by over 100 K.", "rev-vdW-DF2": 0.0, "r²SCAN+rVV10": 0.0, "optB88-vdW": 0.0, "RPBE": 0.0}, {"member": "CH3CH2OH", "note": "The precursor's carbon has no sink in the model's main runs, so any that stays shuts the face, and limits the growth by assumption. A lack of deposition by the precursor alone, or a window's upper end, is therefore no sign that it's stable. In the other limit, if its carbon can also become graphite with no barrier, which may be too easy, the precursor alone first goes on depositing at 250 °C in rev-vdW-DF2. Only bare C atoms and chains become graphite, so any other fragments can jam the face, and delay that by over 100 K.", "rev-vdW-DF2": 0.0, "r²SCAN+rVV10": 0.0, "optB88-vdW": 0.0, "RPBE": 0.0}, {"member": "CH3OH", "note": "The precursor's carbon has no sink in the model's main runs, so any that stays shuts the face, and limits the growth by assumption. A lack of deposition by the precursor alone, or a window's upper end, is therefore no sign that it's stable. In the other limit, if its carbon can also become graphite with no barrier, which may be too easy, the precursor alone first goes on depositing at 250 °C in rev-vdW-DF2. Only bare C atoms and chains become graphite, so any other fragments can jam the face, and delay that by over 100 K.", "rev-vdW-DF2": 0.0, "r²SCAN+rVV10": 0.0, "optB88-vdW": 0.0, "RPBE": 0.0}, {"member": "H2", "note": "The precursor's carbon has no sink in the model's main runs, so any that stays shuts the face, and limits the growth by assumption. A lack of deposition by the precursor alone, or a window's upper end, is therefore no sign that it's stable. In the other limit, if its carbon can also become graphite with no barrier, which may be too easy, the precursor alone first goes on depositing at 250 °C in rev-vdW-DF2. Only bare C atoms and chains become graphite, so any other fragments can jam the face, and delay that by over 100 K.", "rev-vdW-DF2": 0.0, "r²SCAN+rVV10": 0.0, "optB88-vdW": 0.0, "RPBE": 0.0}, {"member": "H2O", "note": "With shared crowding, 0 K. The precursor's own deposition leaves 0 K of rev-vdW-DF2's window if its carbon can also become graphite with no barrier. At 375 °C rev-vdW-DF2 favours solid C after Ru(cymene)(chd), by 0.66 eV an atom; and RuO2 after H2O, by 0.20 eV an atom. The model keeps such atoms on top, for another dose to remove, so a real film may be less pure, or that solid. The precursor's carbon has no sink in the model's main runs, so any that stays shuts the face, and limits the growth by assumption. A lack of deposition by the precursor alone, or a window's upper end, is therefore no sign that it's stable. In the other limit, if its carbon can also become graphite with no barrier, which may be too easy, the precursor alone first goes on depositing at 250 °C in rev-vdW-DF2. Only bare C atoms and chains become graphite, so any other fragments can jam the face, and delay that by over 100 K.", "rev-vdW-DF2": 100.0, "r²SCAN+rVV10": 75.0, "optB88-vdW": 75.0, "RPBE": 0.0}, {"member": "HCHO", "note": "The precursor's carbon has no sink in the model's main runs, so any that stays shuts the face, and limits the growth by assumption. A lack of deposition by the precursor alone, or a window's upper end, is therefore no sign that it's stable. In the other limit, if its carbon can also become graphite with no barrier, which may be too easy, the precursor alone first goes on depositing at 250 °C in rev-vdW-DF2. Only bare C atoms and chains become graphite, so any other fragments can jam the face, and delay that by over 100 K.", "rev-vdW-DF2": 0.0, "r²SCAN+rVV10": 0.0, "optB88-vdW": 0.0, "RPBE": 0.0}, {"member": "HCOOH", "note": "With shared crowding, 0 K. The precursor's own deposition leaves 0 K of rev-vdW-DF2's window if its carbon can also become graphite with no barrier. At 400 °C rev-vdW-DF2 favours solid C after Ru(cymene)(chd), by 0.85 eV an atom. The model keeps such atoms on top, for another dose to remove, so a real film may be less pure, or that solid. The precursor's carbon has no sink in the model's main runs, so any that stays shuts the face, and limits the growth by assumption. A lack of deposition by the precursor alone, or a window's upper end, is therefore no sign that it's stable. In the other limit, if its carbon can also become graphite with no barrier, which may be too easy, the precursor alone first goes on depositing at 250 °C in rev-vdW-DF2. Only bare C atoms and chains become graphite, so any other fragments can jam the face, and delay that by over 100 K.", "rev-vdW-DF2": 25.0, "r²SCAN+rVV10": 0.0, "optB88-vdW": 25.0, "RPBE": 0.0}, {"member": "HI and then H2", "note": "The precursor's carbon has no sink in the model's main runs, so any that stays shuts the face, and limits the growth by assumption. A lack of deposition by the precursor alone, or a window's upper end, is therefore no sign that it's stable. In the other limit, if its carbon can also become graphite with no barrier, which may be too easy, the precursor alone first goes on depositing at 250 °C in rev-vdW-DF2. Only bare C atoms and chains become graphite, so any other fragments can jam the face, and delay that by over 100 K.", "rev-vdW-DF2": 0.0, "r²SCAN+rVV10": 0.0, "optB88-vdW": 0.0, "RPBE": 0.0}, {"member": "N2H4", "note": "With shared crowding, 0 K. The precursor's own deposition leaves 0 K of rev-vdW-DF2's window if its carbon can also become graphite with no barrier. At 400 °C rev-vdW-DF2 favours solid C after Ru(cymene)(chd), by 0.81 eV an atom. The model keeps such atoms on top, for another dose to remove, so a real film may be less pure, or that solid. The precursor's carbon has no sink in the model's main runs, so any that stays shuts the face, and limits the growth by assumption. A lack of deposition by the precursor alone, or a window's upper end, is therefore no sign that it's stable. In the other limit, if its carbon can also become graphite with no barrier, which may be too easy, the precursor alone first goes on depositing at 250 °C in rev-vdW-DF2. Only bare C atoms and chains become graphite, so any other fragments can jam the face, and delay that by over 100 K. At 400 °C in r²SCAN+rVV10; 325 °C in optB88-vdW the cycles don't settle, but swing, and their mean is given. Such swings need the model's uniform layer, and may not be real.", "rev-vdW-DF2": 50.0, "r²SCAN+rVV10": 0.0, "optB88-vdW": 75.0, "RPBE": 0.0}, {"member": "N2O", "note": "With shared crowding, 0 K. The precursor's own deposition leaves 0 K of rev-vdW-DF2's window if its carbon can also become graphite with no barrier. At 375 °C rev-vdW-DF2 favours solid C after Ru(cymene)(chd), by 0.66 eV an atom; and RuO2 after N2O, by 0.05 eV an atom. The model keeps such atoms on top, for another dose to remove, so a real film may be less pure, or that solid. The precursor's carbon has no sink in the model's main runs, so any that stays shuts the face, and limits the growth by assumption. A lack of deposition by the precursor alone, or a window's upper end, is therefore no sign that it's stable. In the other limit, if its carbon can also become graphite with no barrier, which may be too easy, the precursor alone first goes on depositing at 250 °C in rev-vdW-DF2. Only bare C atoms and chains become graphite, so any other fragments can jam the face, and delay that by over 100 K.", "rev-vdW-DF2": 100.0, "r²SCAN+rVV10": 75.0, "optB88-vdW": 100.0, "RPBE": 0.0}, {"member": "NH3", "note": "The precursor's carbon has no sink in the model's main runs, so any that stays shuts the face, and limits the growth by assumption. A lack of deposition by the precursor alone, or a window's upper end, is therefore no sign that it's stable. In the other limit, if its carbon can also become graphite with no barrier, which may be too easy, the precursor alone first goes on depositing at 250 °C in rev-vdW-DF2. Only bare C atoms and chains become graphite, so any other fragments can jam the face, and delay that by over 100 K. At 350 to 400 °C in rev-vdW-DF2; 400 °C in r²SCAN+rVV10; 350 °C in optB88-vdW the cycles don't settle, but swing, and their mean is given. Such swings need the model's uniform layer, and may not be real.", "rev-vdW-DF2": 0.0, "r²SCAN+rVV10": 0.0, "optB88-vdW": 0.0, "RPBE": 0.0}, {"member": "NH3 and then H2", "note": "The precursor's carbon has no sink in the model's main runs, so any that stays shuts the face, and limits the growth by assumption. A lack of deposition by the precursor alone, or a window's upper end, is therefore no sign that it's stable. In the other limit, if its carbon can also become graphite with no barrier, which may be too easy, the precursor alone first goes on depositing at 250 °C in rev-vdW-DF2. Only bare C atoms and chains become graphite, so any other fragments can jam the face, and delay that by over 100 K. At 375 to 400 °C in rev-vdW-DF2; 475 °C in r²SCAN+rVV10 the cycles don't settle, but swing, and their mean is given. Such swings need the model's uniform layer, and may not be real.", "rev-vdW-DF2": 0.0, "r²SCAN+rVV10": 0.0, "optB88-vdW": 0.0, "RPBE": 0.0}, {"member": "O2", "note": "With shared crowding, 0 K. The precursor's own deposition leaves 0 K of rev-vdW-DF2's window if its carbon can also become graphite with no barrier. At 350 °C rev-vdW-DF2 favours solid C after Ru(cymene)(chd), by 0.65 eV an atom; and RuO2 after O2, by 0.64 eV an atom. The model keeps such atoms on top, for another dose to remove, so a real film may be less pure, or that solid. The precursor's carbon has no sink in the model's main runs, so any that stays shuts the face, and limits the growth by assumption. A lack of deposition by the precursor alone, or a window's upper end, is therefore no sign that it's stable. In the other limit, if its carbon can also become graphite with no barrier, which may be too easy, the precursor alone first goes on depositing at 250 °C in rev-vdW-DF2. Only bare C atoms and chains become graphite, so any other fragments can jam the face, and delay that by over 100 K. RuO2 leaves as fast as its vapour pressure in the model allows at 500 °C in RPBE. That rate is an upper bound, and the pressure can be several powers of ten off, so any etching, onset or end of growth there is unsure. Up to 400 °C the film is etched as RuO4 in only some functionals (350 to 400 °C in RPBE), so that may be their error.", "rev-vdW-DF2": 125.0, "r²SCAN+rVV10": 75.0, "optB88-vdW": 75.0, "RPBE": 0.0}, {"member": "O2 and then CH3OH", "note": "With shared crowding, 0 K. The precursor's own deposition leaves 75 K of rev-vdW-DF2's window if its carbon can also become graphite with no barrier. At 300 °C rev-vdW-DF2 favours solid C after Ru(cymene)(chd), by 0.77 eV an atom; and RuO2 after O2, by 0.68 eV an atom; and C after CH3OH, by 0.31 eV an atom. The model keeps such atoms on top, for another dose to remove, so a real film may be less pure, or that solid. The precursor's carbon has no sink in the model's main runs, so any that stays shuts the face, and limits the growth by assumption. A lack of deposition by the precursor alone, or a window's upper end, is therefore no sign that it's stable. In the other limit, if its carbon can also become graphite with no barrier, which may be too easy, the precursor alone first goes on depositing at 250 °C in rev-vdW-DF2. Only bare C atoms and chains become graphite, so any other fragments can jam the face, and delay that by over 100 K. RuO2 leaves as fast as its vapour pressure in the model allows at 500 °C in RPBE. That rate is an upper bound, and the pressure can be several powers of ten off, so any etching, onset or end of growth there is unsure. Up to 400 °C the film is etched as RuO4 in only some functionals (325 to 400 °C in RPBE), so that may be their error.", "rev-vdW-DF2": 250.0, "r²SCAN+rVV10": 225.0, "optB88-vdW": 250.0, "RPBE": 0.0}, {"member": "O2 and then H2", "note": "With shared crowding, 0 K. The precursor's own deposition leaves 75 K of rev-vdW-DF2's window if its carbon can also become graphite with no barrier. At 300 °C rev-vdW-DF2 favours solid C after Ru(cymene)(chd), by 0.74 eV an atom; and RuO2 after O2, by 0.68 eV an atom. The model keeps such atoms on top, for another dose to remove, so a real film may be less pure, or that solid. The precursor's carbon has no sink in the model's main runs, so any that stays shuts the face, and limits the growth by assumption. A lack of deposition by the precursor alone, or a window's upper end, is therefore no sign that it's stable. In the other limit, if its carbon can also become graphite with no barrier, which may be too easy, the precursor alone first goes on depositing at 250 °C in rev-vdW-DF2. Only bare C atoms and chains become graphite, so any other fragments can jam the face, and delay that by over 100 K. RuO2 leaves as fast as its vapour pressure in the model allows at 500 °C in RPBE. That rate is an upper bound, and the pressure can be several powers of ten off, so any etching, onset or end of growth there is unsure. Up to 400 °C the film is etched as RuO4 in only some functionals (350 to 400 °C in RPBE), so that may be their error.", "rev-vdW-DF2": 250.0, "r²SCAN+rVV10": 225.0, "optB88-vdW": 250.0, "RPBE": 0.0}, {"member": "O2 and then NH3", "note": "With shared crowding, 0 K. The precursor's own deposition leaves 0 K of rev-vdW-DF2's window if its carbon can also become graphite with no barrier. At 350 °C rev-vdW-DF2 favours solid C after Ru(cymene)(chd), by 0.65 eV an atom; and RuO2 after O2, by 0.64 eV an atom; and RuO2 after NH3, by 0.34 eV an atom. The model keeps such atoms on top, for another dose to remove, so a real film may be less pure, or that solid. The precursor's carbon has no sink in the model's main runs, so any that stays shuts the face, and limits the growth by assumption. A lack of deposition by the precursor alone, or a window's upper end, is therefore no sign that it's stable. In the other limit, if its carbon can also become graphite with no barrier, which may be too easy, the precursor alone first goes on depositing at 250 °C in rev-vdW-DF2. Only bare C atoms and chains become graphite, so any other fragments can jam the face, and delay that by over 100 K. RuO2 leaves as fast as its vapour pressure in the model allows at 500 °C in RPBE. That rate is an upper bound, and the pressure can be several powers of ten off, so any etching, onset or end of growth there is unsure. At 225 °C in rev-vdW-DF2 the cycles don't settle, but swing, and their mean is given. Such swings need the model's uniform layer, and may not be real. Up to 400 °C the film is etched as RuO4 in only some functionals (350 to 400 °C in RPBE), so that may be their error.", "rev-vdW-DF2": 125.0, "r²SCAN+rVV10": 75.0, "optB88-vdW": 75.0, "RPBE": 0.0}, {"member": "O3", "note": "With shared crowding, 0 K. The precursor's own deposition leaves 0 K of rev-vdW-DF2's window if its carbon can also become graphite with no barrier. At 350 °C rev-vdW-DF2 favours solid C after Ru(cymene)(chd), by 0.65 eV an atom; and RuO2 after O3, by 0.77 eV an atom. The model keeps such atoms on top, for another dose to remove, so a real film may be less pure, or that solid. The precursor's carbon has no sink in the model's main runs, so any that stays shuts the face, and limits the growth by assumption. A lack of deposition by the precursor alone, or a window's upper end, is therefore no sign that it's stable. In the other limit, if its carbon can also become graphite with no barrier, which may be too easy, the precursor alone first goes on depositing at 250 °C in rev-vdW-DF2. Only bare C atoms and chains become graphite, so any other fragments can jam the face, and delay that by over 100 K. Up to 400 °C the film is etched as RuO4 in only some functionals (350 to 400 °C in RPBE), so that may be their error.", "rev-vdW-DF2": 125.0, "r²SCAN+rVV10": 75.0, "optB88-vdW": 75.0, "RPBE": 0.0}, {"member": "O3 and then H2", "note": "With shared crowding, 0 K. The precursor's own deposition leaves 75 K of rev-vdW-DF2's window if its carbon can also become graphite with no barrier. At 300 °C rev-vdW-DF2 favours solid C after Ru(cymene)(chd), by 0.74 eV an atom; and RuO2 after O3, by 0.80 eV an atom. The model keeps such atoms on top, for another dose to remove, so a real film may be less pure, or that solid. The precursor's carbon has no sink in the model's main runs, so any that stays shuts the face, and limits the growth by assumption. A lack of deposition by the precursor alone, or a window's upper end, is therefore no sign that it's stable. In the other limit, if its carbon can also become graphite with no barrier, which may be too easy, the precursor alone first goes on depositing at 250 °C in rev-vdW-DF2. Only bare C atoms and chains become graphite, so any other fragments can jam the face, and delay that by over 100 K. Up to 400 °C the film is etched as RuO4 in only some functionals (350 to 400 °C in RPBE), so that may be their error.", "rev-vdW-DF2": 250.0, "r²SCAN+rVV10": 225.0, "optB88-vdW": 250.0, "RPBE": 0.0}, {"member": "chd", "note": "The precursor's carbon has no sink in the model's main runs, so any that stays shuts the face, and limits the growth by assumption. A lack of deposition by the precursor alone, or a window's upper end, is therefore no sign that it's stable. In the other limit, if its carbon can also become graphite with no barrier, which may be too easy, the precursor alone first goes on depositing at 250 °C in rev-vdW-DF2. Only bare C atoms and chains become graphite, so any other fragments can jam the face, and delay that by over 100 K.", "rev-vdW-DF2": 0.0, "r²SCAN+rVV10": 0.0, "optB88-vdW": 0.0, "RPBE": 0.0}], "agreement": {"margin": 25.0, "all methods but RPBE": {"on_each_member's_sign": {"agree": 8, "disagree": 0, "too_close_to_tell": 14}, "on_each_pair's_order": {"agree": 122, "disagree": 0, "too_close_to_tell": 109}}, "all methods": {"on_each_member's_sign": {"agree": 0, "disagree": 0, "too_close_to_tell": 22}, "on_each_pair's_order": {"agree": 0, "disagree": 0, "too_close_to_tell": 231}}, "r²SCAN+rVV10 against rev-vdW-DF2": {"on_each_member's_sign": {"agree": 8, "disagree": 0, "too_close_to_tell": 14}, "on_each_pair's_order": {"agree": 127, "disagree": 0, "too_close_to_tell": 104}, "mean_difference": -15.9, "mean_absolute_difference_as_percent_of_the_mean_size": 25.0, "mean_absolute_difference_in_changes_between_members_as_percent_of_their_mean_size": 22.8}, "optB88-vdW against rev-vdW-DF2": {"on_each_member's_sign": {"agree": 9, "disagree": 0, "too_close_to_tell": 13}, "on_each_pair's_order": {"agree": 134, "disagree": 0, "too_close_to_tell": 97}, "mean_difference": -6.82, "mean_absolute_difference_as_percent_of_the_mean_size": 14.3, "mean_absolute_difference_in_changes_between_members_as_percent_of_their_mean_size": 17.8}, "RPBE against rev-vdW-DF2": {"on_each_member's_sign": {"agree": 0, "disagree": 0, "too_close_to_tell": 22}, "on_each_pair's_order": {"agree": 0, "disagree": 0, "too_close_to_tell": 231}, "mean_difference": -63.6, "mean_absolute_difference_as_percent_of_the_mean_size": 100.0, "mean_absolute_difference_in_changes_between_members_as_percent_of_their_mean_size": 100.0}}}]}